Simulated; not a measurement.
{"material": "Fm-3m CeO₂(111) on P4₁2₁2 TeO₂(110)", "family": "junctions of semiconductors and insulators", "design": {"substrate": "TeO2", "film": "CeO2", "fit": 1}, "method": "One abrupt interface between two stoichiometric slabs in vacuum, at 0 K, with the film strained to the substrate. Each crystal was relaxed beforehand in r²SCAN+rVV10 in VASP. The learned potential PET-MAD ranked its faces and endings, and with D3 chose the arrangement, and but for a ferromagnet set the film's thinning and inner displacements and each slab's far face, which DFT holds as they are. r²SCAN+rVV10 in our DFT code (PAW, 480 eV, dipole correction) relaxed up to 6 Å on each side of the interface, and the same atoms of each slab alone, for up to three pairs of endings. The values are those of the pair with the highest work of separation less what its two cuts cost in the potential. Band edges are those of the unstrained bulk crystals in HSE06, plus any spin–orbit shift from r²SCAN in VASP, lined up by the atoms' potentials in each slab's middle, and followed to the interface along any field there.", "check_against_measurements": {"summary": "The valence offsets were compared with published measurements on 103 pairs, whatever face was measured, and the conduction offsets on 40, many of them derived from measured gaps. They were 0.91 and 0.93 eV off (root mean square). Half of the valence offsets were within 0.38 eV, but 19 missed by over 1 eV, and the worst by 3.9 eV. Sorted afterwards, those with a face that is said to be made neutral by a partly filled plane, or with a warning of a field, did no better than predicting no change, and those with a gap of over 6 eV were about 1.2 eV off. The work and the dipole are unchecked. About a fifth of the library was added after this comparison: most of its magnets, ordered alloys and semimetals, every crystal of over 24 atoms, and those with Pr, Nd or a noble gas.", "properties": {"valence offset": {"bar": "missed, with a mean error in a change of 0.92 eV, against a bar of 0.35 and 1.76 for predicting no change", "least_change_taken_as_resolved": "0.95 eV"}, "conduction offset": {"bar": "missed, with a mean error in a change of 0.70 eV, against a bar of 0.35 and 1.42 for predicting no change", "least_change_taken_as_resolved": "0.95 eV"}}}, "warnings": ["Nothing tests whether the two crystals would react, or whether this interface could be grown. Other faces, endings or oxygen contents can give very different values."], "caution": "Some of these results are doubtful; see the notes after them.", "substrate": {"formula": "TeO2", "space_group": "P4_12_12", "lattice_lengths_A": [4.776, 4.776, 7.6], "face": "(110)", "cells_in_the_ending": 1, "outer_planes_before_relaxing": "O, Te₂ at 0.5 Å, O at 0.8 Å, O₂ at 1.7 Å", "hse06_gap_eV": 4.13, "spin_orbit_coupling_included": true, "bare_ionisation_energy_eV": 6.51, "bare_electron_affinity_eV": 2.39}, "film": {"formula": "CeO2", "space_group": "Fm-3m", "lattice_lengths_A": [5.422, 5.422, 5.422], "face": "(111)", "cells_in_the_ending": 1, "outer_planes_before_relaxing": "O, Ce at 0.8 Å, O at 1.6 Å", "hse06_gap_eV": 3.48, "spin_orbit_coupling_included": true, "bare_ionisation_energy_eV": 7.22, "bare_electron_affinity_eV": 3.75}, "fit": "4 cells of CeO₂(111) on 1 of TeO₂(110), with [1-21] along [1-10], in 51.3 Å² and 144 atoms; the film is strained by +1.7% and −0.9% in the plane and −0.2% along its normal", "values": {"valence_offset_eV": -0.96, "conduction_offset_eV": -1.61, "work_of_separation_J_per_m2": 0.6, "shortest_distance_across_A": 2.22, "interface_dipole_eV": -0.25, "alignment": "staggered (type II), with the lower conduction edge in CeO₂ and the higher valence edge in TeO₂"}, "standard_errors": {}, "definitions": {"valence_offset_eV": "The film's valence edge less the substrate's.", "conduction_offset_eV": "The film's conduction edge less the substrate's.", "work_of_separation_J_per_m2": "The energy to part the interface into two relaxed slabs, with the film still strained.", "shortest_distance_across_A": "The shortest distance between an atom of the substrate and one of the film.", "interface_dipole_eV": "How far joining raises the film's levels against the substrate's, from where a common vacuum level puts them."}, "search": ["the learned potential PET-MAD, with D3's dispersion, relaxed 32 placings of 2 pairs of endings, and has a work of separation of 0.67 J/m² for this one", "TeO₂ ends, before relaxing and in one cell of its face, in O, Te₂ at 0.5 Å, O at 0.8 Å, O₂ at 1.7 Å", "CeO₂ ends, before relaxing and in one cell of its face, in O, Ce at 0.8 Å, O at 1.6 Å"], "other_endings": ["in the same DFT with TeO₂ ending in Te₂, O₂ at 0.4 Å, O₂ at 1.3 Å, O₂ at 2.0 Å, which ranks 0.07 J/m² behind: valence offset −1.17 eV, conduction offset −1.82 eV, dipole −0.01 eV and work of separation 0.45 J/m²"], "bonding": "shortest distance across 2.22 Å (O–Te, the film's atom first); contacts within 1.17 times their covalent radii and 0.7 Å of both atoms' shortest: O–Te 1.9 per nm² at 2.22 Å, Ce–O 3.9 per nm² at 2.34–2.69 Å", "structure": {"cell_A": [[6.754, 0.0, 0.0], [0.0, 7.6, 0.0], [0.0, 0.0, 53.76]], "symbols": "O Te Te O O O O O O O Te Te Te Te O O O O O O O O Te Te Te Te O O O O O O O O Te Te Te Te O O O O O O O O Te Te Te Te O O O O O O O O Te Te Te Te O O O O O O O Te Te O O Ce O O Ce O O Ce O O Ce O O Ce O O Ce O O Ce O O Ce O O Ce O O Ce O O Ce O O Ce O O Ce O O Ce O O Ce O O Ce O O Ce O O Ce O O Ce O O Ce O O Ce O O Ce O O Ce O O Ce O", "substrate_atoms": 72, "positions_from_the_learned_potential_A": [[5.14, 2.94, 6.85], [3.64, 2.23, 7.55], [6.25, 7.58, 7.66], [4.35, 0.4, 7.86], [0.32, 1.21, 8.78], [6.2, 6.06, 8.72], [2.92, 5.31, 9.56], [3.8, 2.48, 9.46], [1.27, 3.25, 10.33], [5.36, 4.21, 10.58], [3.27, 3.94, 10.71], [0.09, 1.89, 10.85], [6.54, 5.65, 10.81], [3.31, 7.56, 10.98], [5.35, 7.08, 11.21], [1.26, 0.44, 11.28], [3.74, 1.36, 12.2], [2.92, 6.15, 12.2], [6.38, 5.25, 12.91], [0.41, 2.4, 12.86], [4.71, 3.31, 13.82], [2.04, 4.29, 13.82], [0.0, 3.8, 14.07], [3.53, 1.9, 14.23], [3.22, 5.7, 14.23], [0.0, 0.0, 14.38], [2.04, 7.11, 14.63], [4.71, 0.49, 14.63], [0.41, 1.41, 15.56], [6.35, 6.19, 15.56], [2.97, 5.21, 16.27], [3.78, 2.39, 16.27], [1.34, 3.31, 17.2], [5.42, 4.29, 17.2], [3.38, 3.8, 17.45], [0.15, 1.9, 17.6], [6.6, 5.7, 17.6], [3.38, 0.0, 17.76], [5.42, 7.11, 18.01], [1.34, 0.49, 18.01], [3.78, 1.41, 18.94], [2.97, 6.19, 18.94], [6.35, 5.21, 19.65], [0.41, 2.39, 19.65], [4.71, 3.31, 20.57], [2.04, 4.29, 20.57], [0.0, 3.8, 20.83], [3.53, 1.9, 20.98], [3.22, 5.7, 20.98], [0.0, 0.0, 21.14], [2.04, 7.11, 21.39], [4.71, 0.49, 21.39], [0.34, 1.49, 22.22], [6.37, 6.26, 22.45], [3.19, 5.25, 22.99], [4.01, 2.43, 22.97], [1.53, 3.31, 23.41], [5.54, 4.33, 24.24], [3.38, 3.76, 24.18], [0.3, 2.13, 24.29], [6.63, 5.85, 24.5], [3.42, 0.19, 24.51], [5.42, 7.17, 25.0], [1.37, 0.59, 24.6], [3.79, 1.63, 25.6], [2.8, 6.37, 25.75], [6.5, 5.39, 26.81], [1.15, 3.13, 25.87], [2.29, 4.64, 28.01], [0.51, 3.87, 27.55], [3.42, 6.29, 27.65], [2.33, 0.06, 28.22], [2.62, 0.5, 46.91], [3.7, 2.4, 46.16], [4.84, 0.5, 45.37], [3.68, 2.4, 43.86], [4.81, 0.5, 43.07], [2.55, 0.5, 42.3], [4.78, 0.5, 40.74], [2.53, 0.5, 39.96], [3.66, 2.4, 39.18], [2.53, 0.5, 37.61], [3.66, 2.4, 36.83], [4.79, 0.5, 36.05], [3.64, 2.4, 34.5], [4.74, 0.49, 33.73], [2.46, 0.53, 32.93], [4.65, 0.47, 31.42], [2.43, 0.55, 30.52], [3.62, 2.42, 29.9], [2.62, 4.3, 46.91], [3.7, 6.2, 46.16], [4.84, 4.3, 45.37], [3.68, 6.2, 43.86], [4.81, 4.3, 43.07], [2.55, 4.3, 42.3], [4.78, 4.3, 40.74], [2.53, 4.3, 39.96], [3.66, 6.2, 39.18], [2.53, 4.3, 37.61], [3.66, 6.2, 36.83], [4.79, 4.3, 36.05], [3.64, 6.2, 34.48], [4.77, 4.3, 33.74], [2.52, 4.29, 32.94], [4.77, 4.29, 31.46], [2.56, 4.26, 30.64], [3.75, 6.08, 29.77], [5.99, 2.4, 46.91], [0.32, 4.3, 46.16], [1.46, 2.4, 45.37], [0.31, 4.3, 43.86], [1.43, 2.4, 43.07], [5.93, 2.4, 42.3], [1.4, 2.4, 40.74], [5.91, 2.4, 39.96], [0.28, 4.3, 39.18], [5.91, 2.4, 37.61], [0.28, 4.3, 36.83], [1.41, 2.4, 36.05], [0.26, 4.3, 34.48], [1.38, 2.39, 33.73], [5.88, 2.36, 32.94], [1.33, 2.45, 31.35], [5.79, 2.34, 30.69], [0.16, 4.4, 29.7], [5.99, 6.2, 46.91], [0.32, 0.5, 46.16], [1.46, 6.2, 45.37], [0.31, 0.5, 43.86], [1.43, 6.2, 43.07], [5.93, 6.2, 42.3], [1.4, 6.2, 40.74], [5.91, 6.2, 39.96], [0.28, 0.5, 39.18], [5.91, 6.2, 37.61], [0.28, 0.5, 36.83], [1.41, 6.2, 36.05], [0.26, 0.5, 34.51], [1.4, 6.21, 33.72], [5.93, 6.22, 32.93], [1.44, 6.2, 31.34], [5.95, 6.24, 30.66], [0.1, 0.53, 29.93]], "relaxed_positions_A": [[5.14, 2.94, 6.85], [3.64, 2.23, 7.55], [6.25, 7.58, 7.66], [4.35, 0.4, 7.86], [0.32, 1.21, 8.78], [6.2, 6.06, 8.72], [2.92, 5.31, 9.56], [3.8, 2.48, 9.46], [1.27, 3.25, 10.33], [5.36, 4.21, 10.58], [3.27, 3.94, 10.71], [0.09, 1.89, 10.85], [6.54, 5.65, 10.81], [3.31, 7.56, 10.98], [5.35, 7.08, 11.21], [1.26, 0.44, 11.28], [3.74, 1.36, 12.2], [2.92, 6.15, 12.2], [6.38, 5.25, 12.91], [0.41, 2.4, 12.86], [4.71, 3.31, 13.82], [2.04, 4.29, 13.82], [0.0, 3.8, 14.07], [3.53, 1.9, 14.23], [3.22, 5.7, 14.23], [0.0, 0.0, 14.38], [2.04, 7.11, 14.63], [4.71, 0.49, 14.63], [0.41, 1.41, 15.56], [6.35, 6.19, 15.56], [2.97, 5.21, 16.27], [3.78, 2.39, 16.27], [1.34, 3.31, 17.2], [5.42, 4.29, 17.2], [3.38, 3.8, 17.45], [0.15, 1.9, 17.6], [6.6, 5.7, 17.6], [3.38, 0.0, 17.76], [5.42, 7.11, 18.01], [1.34, 0.49, 18.01], [3.78, 1.41, 18.94], [2.97, 6.19, 18.94], [6.35, 5.21, 19.65], [0.41, 2.39, 19.65], [4.71, 3.31, 20.57], [2.04, 4.29, 20.57], [0.0, 3.8, 20.83], [3.53, 1.9, 20.98], [3.22, 5.7, 20.98], [0.0, 0.0, 21.14], [2.04, 7.11, 21.39], [4.71, 0.49, 21.39], [0.34, 1.47, 22.24], [6.37, 6.26, 22.46], [3.15, 5.26, 23.02], [3.99, 2.43, 23.0], [1.49, 3.31, 23.46], [5.52, 4.32, 24.2], [3.38, 3.78, 24.17], [0.29, 2.08, 24.26], [6.62, 5.83, 24.43], [3.41, 0.18, 24.54], [5.41, 7.12, 25.0], [1.35, 0.58, 24.61], [3.78, 1.55, 25.68], [2.79, 6.37, 25.79], [6.46, 5.27, 26.89], [1.12, 3.04, 25.92], [2.34, 4.69, 28.03], [0.6, 3.82, 27.55], [3.43, 6.33, 27.65], [2.33, 0.06, 28.29], [2.64, 0.51, 46.97], [3.72, 2.41, 46.23], [4.86, 0.51, 45.43], [3.71, 2.41, 43.92], [4.83, 0.51, 43.13], [2.58, 0.51, 42.36], [4.8, 0.51, 40.81], [2.56, 0.51, 40.03], [3.68, 2.41, 39.25], [2.55, 0.51, 37.68], [3.68, 2.41, 36.9], [4.81, 0.51, 36.12], [3.67, 2.41, 34.56], [4.77, 0.51, 33.78], [2.49, 0.53, 33.01], [4.68, 0.48, 31.48], [2.47, 0.55, 30.58], [3.64, 2.45, 29.97], [2.64, 4.31, 46.97], [3.72, 6.21, 46.23], [4.86, 4.31, 45.43], [3.71, 6.21, 43.92], [4.83, 4.31, 43.13], [2.58, 4.31, 42.36], [4.8, 4.31, 40.81], [2.56, 4.31, 40.03], [3.68, 6.21, 39.25], [2.55, 4.31, 37.68], [3.68, 6.21, 36.9], [4.81, 4.31, 36.12], [3.67, 6.21, 34.55], [4.79, 4.31, 33.8], [2.53, 4.31, 33.0], [4.77, 4.31, 31.53], [2.56, 4.29, 30.68], [3.78, 6.1, 29.83], [6.02, 2.41, 46.97], [0.35, 4.31, 46.23], [1.48, 2.41, 45.43], [0.33, 4.31, 43.92], [1.45, 2.41, 43.13], [5.95, 2.41, 42.36], [1.43, 2.41, 40.81], [5.93, 2.41, 40.03], [0.31, 4.31, 39.25], [5.93, 2.41, 37.68], [0.3, 4.31, 36.9], [1.43, 2.41, 36.12], [0.28, 4.31, 34.56], [1.41, 2.41, 33.78], [5.91, 2.38, 32.99], [1.38, 2.45, 31.42], [5.84, 2.38, 30.74], [0.18, 4.37, 29.88], [6.02, 6.21, 46.97], [0.35, 0.51, 46.23], [1.48, 6.21, 45.43], [0.33, 0.51, 43.92], [1.45, 6.21, 43.13], [5.95, 6.21, 42.36], [1.43, 6.21, 40.81], [5.93, 6.21, 40.03], [0.31, 0.51, 39.25], [5.93, 6.21, 37.68], [0.3, 0.51, 36.9], [1.43, 6.21, 36.12], [0.28, 0.51, 34.57], [1.42, 6.23, 33.78], [5.95, 6.23, 32.99], [1.47, 6.21, 31.4], [5.95, 6.23, 30.71], [0.13, 0.56, 30.02]], "largest_force_eV_per_A": 0.058}, "notes_on_the_results": {"known_limit": "An outer plane is only partly filled on TeO₂(110) (which keeps O of a plane of TeO₂). Such a face's bare levels may be far from a real surface's, and so may the line-up where the crystals hardly bond. The comparison with measurements didn't count these among its partly filled polar planes. Where a line on other endings gives only their values, their warnings weren't printed. Such an ending may have a field, charge in its bands, next to no gap or rearranged atoms, as about half of those in a test of junctions did."}, "run_times": ["structure search with the learned potential PET-MAD and D3 (144 atoms): 531 s on 16 vCPUs (AMD EPYC).", "r²SCAN+rVV10 potentials and edges of a bulk crystal in our DFT code (12 atoms): 5 s on 16 vCPUs (AMD EPYC).", "HSE06 band edges of a bulk crystal in our DFT code (12 atoms): 10 s on 16 vCPUs (AMD EPYC).", "r²SCAN+rVV10 potentials and edges of a bulk crystal in our DFT code (3 atoms): 14 s on 16 vCPUs (AMD EPYC).", "HSE06 band edges of a bulk crystal in our DFT code (3 atoms): 74 s on 16 vCPUs (AMD EPYC).", "r²SCAN+rVV10 relaxation of a slab in our DFT code, 7 runs (72 to 144 atoms): 318 to 6,041 s each on 16 vCPUs (AMD EPYC).", "r²SCAN+rVV10 single point of a slab in our DFT code, 3 runs (72 to 144 atoms): 222 to 4,893 s each on 16 vCPUs (AMD EPYC).", "r²SCAN+rVV10 relaxation of a slab in our DFT code, 2 runs (72 atoms): 122 to 172 s each on 16 vCPUs (Intel Xeon).", "r²SCAN+rVV10 single point of a slab in our DFT code, 2 runs (72 atoms): 36 to 37 s each on 16 vCPUs (AMD EPYC)."]}